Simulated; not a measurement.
{"formula": "Hf3NiZn2Al3", "space_group": "P-62m", "property": "Bader charges", "method": {"name": "r²SCAN, with Bader's analysis of the density", "program": "our DFT code", "known_error": "In our tests on over 100 crystals, our DFT code's and VASP's mean charges of an element differed by 0.01 e in the median, and by about 0.3 e at most, in perchlorates, where our DFT code's match a calculation with all the electrons."}, "notes": ["A Bader charge is not an oxidation state: in a salt it's usually smaller, and in an alloy it also counts how the atoms share the space.", "Our own script averages the atoms' charges, and gives any maximum of the density on a bond between two like atoms of a non-metal or metalloid to those atoms.", "Electrons between the atoms, as in an electride, count as an atom's unless the density has a maximum there.", "The values leave out spin–orbit coupling."], "values": {"mean_charges_e": {"Hf": 1.41, "Ni": -3.04, "Zn": -2.14, "Al": 1.03}, "mean_basin_volumes_Å3": {"Hf": 15.3, "Ni": 24.2, "Zn": 22.4, "Al": 10.5}}, "structure": {"cell": {"a": 6.527, "c": 3.969}, "sites": [["Hf", "3f", 0.4092, 0, 0], ["Ni", "1a", 0, 0, 0], ["Zn", "2d", "1/3", "2/3", 0.5], ["Al", "3g", 0.7603, 0, 0.5]], "relaxed_in": "r²SCAN", "starting_structure": "a guess, made by putting other elements into another crystal's structure, and relaxing or resizing it with learned potentials"}, "ground_state": {"method": "r²SCAN", "program": "our DFT code", "energy_above_hull_meV_per_atom": 0, "magnetic_order": "none"}, "run_times": {"this_property": ["Our DFT code, r²SCAN single point with Bader charges (9 atoms, 832 k-points): 43 s on 4 vCPUs (AMD EPYC)."]}}